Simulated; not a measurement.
{"material": "amorphous Si₅₀Y₂₆Sc₂₄ oxide", "family": "silicate, aluminate and oxynitride glasses", "design": {"Al": 0, "Mg": 0, "Sr": 0, "La": 0, "Y": 26, "Sc": 24, "Ta": 0, "Ti": 0, "nitrogen": 0}, "nominal_atomic_percent": {"Si": 18.18, "Y": 9.46, "Sc": 8.73, "O": 63.64}, "method": "One small cell of this glass, which a learned potential quenched from the melt. r²SCAN in the DFT code relaxed the atoms without spin, in a cell whose volume the potential had set, and HSE06 was run on the result. A gap lies between a cell's highest filled and lowest empty levels at Γ, so tail and defect states count. The formation energy is from the elements' crystals and O₂ and N₂ molecules, with no correction. The quench is many orders of magnitude faster than any real melt's, and the glass has no hydrogen or pores, so a deposited film may be denser or lighter. This composition may crystallise or unmix when it is really melted.", "check_against_measurements": "None of these values has been checked against measurements.", "atoms_in_the_cell": {"O": 49, "Sc": 6, "Si": 14, "Y": 8}, "shows_crystalline_order": false, "formation_energy_ev_per_atom": -3.325, "r2scan_gap_ev": 4.657, "hse06_gap_ev": 5.899, "relaxation": {"converged": true, "steps": 8, "energy_change_ev": -0.129, "largest_force_left_ev_per_angstrom": 0.024}, "structure_from_the_learned_potential": {"cubic_cell_side_angstrom": 10.098, "positions_angstrom": {"O": [[2.115, 0.551, 8.475], [4.829, 8.38, 5.011], [4.608, 1.699, 1.43], [3.412, 5.143, 3.685], [5.271, 8.434, 7.654], [3.621, 7.151, 2.094], [8.085, 0.64, 4.372], [7.668, 8.185, 9.541], [7.738, 0.14, 7.036], [9.207, 7.101, 1.601], [2.494, 0.437, 5.86], [7.272, 2.052, 2.071], [4.538, 6.708, 9.784], [1.356, 3.622, 5.477], [3.413, 4.467, 1.248], [0.667, 1.814, 3.649], [9.517, 5.588, 9.287], [0.787, 7.875, 9.059], [4.787, 9.167, 0.788], [1.342, 5.851, 1.905], [6.047, 3.827, 0.597], [8.596, 9.922, 1.864], [3.098, 7.301, 6.612], [8.452, 3.131, 9.879], [8.773, 4.508, 1.878], [4.631, 2.466, 4.692], [8.03, 5.71, 6.545], [7.58, 8.288, 5.158], [1.289, 1.58, 0.877], [6.56, 4.633, 3.476], [6.27, 5.258, 8.489], [0.74, 2.659, 8.662], [6.756, 1.353, 9.479], [0.979, 8.642, 2.099], [0.766, 6.873, 4.137], [5.443, 6.129, 6.101], [6.175, 7.048, 1.735], [8.401, 6.153, 3.91], [0.626, 6.457, 6.938], [9.81, 9.037, 5.912], [5.173, 1.132, 6.718], [6.028, 10.046, 2.951], [9.69, 0.393, 9.23], [9.925, 1.858, 6.24], [6.368, 3.58, 6.528], [3.757, 3.392, 7.146], [8.953, 3.605, 4.405], [3.443, 0.046, 3.02], [1.924, 5.285, 9.016]], "Sc": [[9.208, 6.976, 5.549], [6.546, 9.54, 8.622], [4.27, 0.29, 5.026], [1.997, 2.128, 6.915], [1.47, 0.438, 2.559], [9.34, 8.746, 0.363]], "Si": [[0.991, 1.208, 9.431], [8.201, 4.622, 3.376], [7.072, 2.552, 0.468], [5.0, 2.673, 6.293], [0.119, 2.695, 4.865], [8.311, 9.669, 5.62], [0.712, 6.299, 8.596], [0.445, 7.155, 2.527], [6.594, 5.189, 6.934], [2.943, 5.674, 2.22], [4.693, 0.215, 1.966], [4.796, 7.53, 1.005], [4.684, 7.609, 6.445], [7.575, 0.589, 2.803]], "Y": [[2.171, 5.625, 5.453], [4.935, 3.441, 2.675], [1.548, 8.911, 7.141], [4.173, 4.702, 9.253], [0.355, 4.04, 0.46], [7.544, 5.92, 0.218], [8.564, 1.984, 7.968], [6.325, 6.96, 3.929]]}}, "structure_relaxed_by_dft": {"cubic_cell_side_angstrom": 10.098, "positions_angstrom": {"O": [[2.154, 0.551, 8.429], [4.783, 8.38, 5.016], [4.648, 1.681, 1.38], [3.4, 5.177, 3.698], [5.295, 8.438, 7.643], [3.629, 7.157, 2.091], [8.058, 0.625, 4.387], [7.666, 8.217, 9.531], [7.746, 0.149, 7.057], [9.238, 7.118, 1.561], [2.482, 0.435, 5.842], [7.268, 2.054, 2.11], [4.506, 6.722, 9.756], [1.383, 3.599, 5.446], [3.449, 4.491, 1.253], [0.616, 1.827, 3.624], [9.519, 5.564, 9.284], [0.778, 7.854, 9.074], [4.751, 9.164, 0.785], [1.358, 5.844, 1.896], [6.096, 3.831, 0.609], [8.604, 9.922, 1.881], [3.098, 7.292, 6.658], [8.51, 3.076, 9.936], [8.762, 4.547, 1.892], [4.585, 2.459, 4.672], [8.034, 5.667, 6.562], [7.544, 8.277, 5.207], [1.372, 1.489, 0.877], [6.543, 4.631, 3.487], [6.267, 5.236, 8.49], [0.801, 2.651, 8.696], [6.808, 1.345, 9.508], [1.014, 8.633, 2.166], [0.722, 6.822, 4.133], [5.44, 6.145, 6.107], [6.165, 7.054, 1.693], [8.332, 6.208, 3.894], [0.61, 6.46, 6.939], [9.789, 9.03, 5.909], [5.163, 1.137, 6.694], [6.028, 10.032, 2.931], [9.763, 0.374, 9.206], [9.943, 1.874, 6.232], [6.328, 3.605, 6.475], [3.744, 3.393, 7.12], [8.968, 3.671, 4.416], [3.447, 0.082, 3.019], [1.931, 5.282, 9.004]], "Sc": [[9.16, 6.966, 5.559], [6.522, 9.57, 8.608], [4.259, 0.302, 5.026], [2.003, 2.114, 6.894], [1.458, 0.419, 2.591], [9.325, 8.779, 0.365]], "Si": [[1.06, 1.188, 9.429], [8.178, 4.664, 3.387], [7.103, 2.543, 0.504], [4.986, 2.677, 6.259], [0.109, 2.716, 4.854], [8.291, 9.66, 5.636], [0.713, 6.291, 8.595], [0.454, 7.144, 2.515], [6.581, 5.185, 6.926], [2.956, 5.686, 2.228], [4.69, 0.217, 1.958], [4.774, 7.532, 0.978], [4.677, 7.615, 6.453], [7.572, 0.578, 2.81]], "Y": [[2.156, 5.615, 5.463], [4.942, 3.418, 2.658], [1.52, 8.895, 7.169], [4.169, 4.709, 9.247], [0.352, 4.04, 0.473], [7.554, 5.945, 0.221], [8.626, 1.965, 8.017], [6.258, 6.988, 3.899]]}}, "run_times": ["a learned potential's quench at 7 K/ps in LAMMPS, 4 melts to a run, 4 runs (399 to 401 atoms): 4,276 to 5,055 s each on 4 vCPUs (AMD EPYC).", "a learned potential's quench of 6 small cells in LAMMPS (80 atoms): 306 s on 4 vCPUs (AMD EPYC).", "r²SCAN relaxation, 6 runs (77 to 80 atoms): 35 to 67 s each on 16 vCPUs (AMD EPYC).", "r²SCAN single point, 6 runs (77 to 80 atoms): 6 to 12 s each on 16 vCPUs (AMD EPYC, Intel Xeon).", "HSE06 single point, 6 runs (77 to 80 atoms): 19 to 22 s each on 16 vCPUs (AMD EPYC)."]}